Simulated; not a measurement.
{"series": "Ordered monolayers: R = ethyl; bare monoclinic WO₃(001); 3.69 molecules per nm²", "what_changes": "the head", "about": "These values are gathered from the members' own records, and the series may have further members that aren't given here. A pair of members is compared in the methods that have both. The methods disagree on it if two put it in opposite orders, each by more than any stated margin, and it's otherwise too close to tell if one is within that margin. Signs are counted likewise. A percentage is null where the mean size is within the margin. Agreement between methods doesn't show that they're right.", "quantities": [{"quantity": "the energy of the equation, per molecule, in eV", "methods_and_checks": ["Plane-wave PAW DFT in VASP 6.6.1, at 0 K with no vibrations. rev-vdW-DF2 relaxed the structures, and r²SCAN+rVV10, optB88-vdW and BEEF-vdW are single points on those. These calculations missed our marks against measured monolayers, as their changes of work function are off by 69 to 87%, mostly too negative, and their energies are unchecked. A second, harder search of 55 random layers found a packing over 0.1 eV lower for 3 of them, by up to 0.3 eV (16%). It moved their changes of work function, which depend strongly on the packing, by about 0.14 eV (12%) on average, and by up to 1.6 eV."], "members": [{"member": "R–COOH → RCOO* + H*", "note": "Protons moved as it relaxed. In each cell the molecules have given none to the face, where by the equation they give 2. The values are of the relaxed structure.", "rev-vdW-DF2": -1.39, "r²SCAN+rVV10": -1.5, "optB88-vdW": -1.57, "BEEF-vdW": -0.95}, {"member": "R–PO(OH)₂ → RPO₃H* + H*", "note": "Protons moved as it relaxed. In each cell the molecules have given none to the face, where by the equation they give 2. The values are of the relaxed structure.", "rev-vdW-DF2": -2.1, "r²SCAN+rVV10": -2.25, "optB88-vdW": -2.31, "BEEF-vdW": -1.43}, {"member": "R–SH → RS* + H*", "note": "Protons moved as it relaxed. In each cell the molecules have given none to the face, where by the equation they give 2. The values are of the relaxed structure.", "rev-vdW-DF2": -1.1, "r²SCAN+rVV10": -1.19, "optB88-vdW": -1.25, "BEEF-vdW": -0.68}], "agreement": {"margin": 0.1, "all methods": {"on_each_member's_sign": {"agree": 3, "disagree": 0}, "on_each_pair's_order": {"agree": 3, "disagree": 0}}, "r²SCAN+rVV10 against rev-vdW-DF2": {"on_each_member's_sign": {"agree": 3, "disagree": 0}, "on_each_pair's_order": {"agree": 3, "disagree": 0}, "mean_difference": -0.117, "mean_absolute_difference_as_percent_of_the_mean_size": 7.6, "mean_absolute_difference_in_changes_between_members_as_percent_of_their_mean_size": 6.0}, "optB88-vdW against rev-vdW-DF2": {"on_each_member's_sign": {"agree": 3, "disagree": 0}, "on_each_pair's_order": {"agree": 3, "disagree": 0}, "mean_difference": -0.18, "mean_absolute_difference_as_percent_of_the_mean_size": 11.8, "mean_absolute_difference_in_changes_between_members_as_percent_of_their_mean_size": 6.0}, "BEEF-vdW against rev-vdW-DF2": {"on_each_member's_sign": {"agree": 3, "disagree": 0}, "on_each_pair's_order": {"agree": 3, "disagree": 0}, "mean_difference": 0.51, "mean_absolute_difference_as_percent_of_the_mean_size": 33.3, "mean_absolute_difference_in_changes_between_members_as_percent_of_their_mean_size": 25.0}}}, {"quantity": "the change of work function, in eV", "methods_and_checks": ["Plane-wave PAW DFT in VASP 6.6.1, at 0 K with no vibrations. rev-vdW-DF2 relaxed the structures, and r²SCAN+rVV10, optB88-vdW and BEEF-vdW are single points on those. These calculations missed our marks against measured monolayers, as their changes of work function are off by 69 to 87%, mostly too negative, and their energies are unchecked. A second, harder search of 55 random layers found a packing over 0.1 eV lower for 3 of them, by up to 0.3 eV (16%). It moved their changes of work function, which depend strongly on the packing, by about 0.14 eV (12%) on average, and by up to 1.6 eV."], "members": [{"member": "R–COOH → RCOO* + H*", "note": "Protons moved as it relaxed. In each cell the molecules have given none to the face, where by the equation they give 2. The values are of the relaxed structure.", "rev-vdW-DF2": -2.03, "r²SCAN+rVV10": -2.07, "optB88-vdW": -2.03, "BEEF-vdW": -2.02}, {"member": "R–PO(OH)₂ → RPO₃H* + H*", "note": "Protons moved as it relaxed. In each cell the molecules have given none to the face, where by the equation they give 2. The values are of the relaxed structure.", "rev-vdW-DF2": -1.81, "r²SCAN+rVV10": -1.83, "optB88-vdW": -1.82, "BEEF-vdW": -1.82}, {"member": "R–SH → RS* + H*", "note": "Protons moved as it relaxed. In each cell the molecules have given none to the face, where by the equation they give 2. The values are of the relaxed structure.", "rev-vdW-DF2": -1.95, "r²SCAN+rVV10": -1.98, "optB88-vdW": -1.96, "BEEF-vdW": -1.93}], "agreement": {"margin": 0.3, "all methods": {"on_each_member's_sign": {"agree": 3, "disagree": 0}, "on_each_pair's_order": {"agree": 0, "disagree": 0, "too_close_to_tell": 3}}, "r²SCAN+rVV10 against rev-vdW-DF2": {"on_each_member's_sign": {"agree": 3, "disagree": 0}, "on_each_pair's_order": {"agree": 0, "disagree": 0, "too_close_to_tell": 3}, "mean_difference": -0.03, "mean_absolute_difference_as_percent_of_the_mean_size": 1.6, "mean_absolute_difference_in_changes_between_members_as_percent_of_their_mean_size": null}, "optB88-vdW against rev-vdW-DF2": {"on_each_member's_sign": {"agree": 3, "disagree": 0}, "on_each_pair's_order": {"agree": 0, "disagree": 0, "too_close_to_tell": 3}, "mean_difference": -0.00667, "mean_absolute_difference_as_percent_of_the_mean_size": 0.3, "mean_absolute_difference_in_changes_between_members_as_percent_of_their_mean_size": null}, "BEEF-vdW against rev-vdW-DF2": {"on_each_member's_sign": {"agree": 3, "disagree": 0}, "on_each_pair's_order": {"agree": 0, "disagree": 0, "too_close_to_tell": 3}, "mean_difference": 0.00667, "mean_absolute_difference_as_percent_of_the_mean_size": 0.7, "mean_absolute_difference_in_changes_between_members_as_percent_of_their_mean_size": null}}}]}